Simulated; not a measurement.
{"material": "C2/c Nb₂O₅(100) on Pmc2₁ AlInN₂(010) [wurtzite (10-10)]", "family": "junctions of semiconductors and insulators", "design": {"substrate": "AlInN2", "film": "Nb2O5", "fit": 1}, "method": "One abrupt interface between two stoichiometric slabs in vacuum, at 0 K, with the film strained to the substrate. Indices are on the axes of each space group's standard setting. Each crystal was relaxed beforehand in r²SCAN+rVV10 in VASP. The learned potential PET-MAD ranked its faces and endings, and with D3 chose the arrangement, and but for magnetic metals and some other magnets set the film's thinning and inner displacements and each slab's far face, which DFT holds as they are. r²SCAN+rVV10 in our DFT code (PAW, 480 eV, dipole correction) relaxed up to 6 Å on each side of the interface, and the same atoms of each slab alone, for up to three pairs of endings. The values are those of the pair with the highest work of separation less the cost of its two cuts, which is the potential's less what the bare slabs gain in DFT. Band edges are those of the unstrained bulk crystals in HSE06, plus any spin–orbit shift from r²SCAN in VASP, lined up by the atoms' potentials in each slab's middle, and followed to the interface along any field there.", "check_against_measurements": {"summary": "The valence offsets were compared with published measurements on 103 pairs, whatever face was measured, and the conduction offsets on 40, many of them derived from measured gaps. They were 0.91 and 0.93 eV off (root mean square). Half of the valence offsets were within 0.38 eV, but 19 missed by over 1 eV, and the worst by 3.9 eV. Sorted afterwards, those with a face that is said to be made neutral by a partly filled plane, or with a warning of a field, did no better than predicting no change, and those with a gap of over 6 eV were about 1.2 eV off. The work and the dipole are unchecked. About a fifth of the library was added after this comparison: most of its magnets, ordered alloys and semimetals, every crystal of over 24 atoms, and those with Pr, Nd or a noble gas.", "properties": {"valence offset": {"bar": "missed, with a mean error in a change of 0.92 eV, against a bar of 0.35 and 1.76 for predicting no change", "least_change_taken_as_resolved": "0.95 eV"}, "conduction offset": {"bar": "missed, with a mean error in a change of 0.70 eV, against a bar of 0.35 and 1.42 for predicting no change", "least_change_taken_as_resolved": "0.95 eV"}}}, "known_limit": "Our DFT code often warns that a k-mesh, which is shifted off Γ, lacks the crystal's symmetry. For 107 bulk crystals with that warning, the HSE06 gaps were within 0.1 eV of VASP's. Its effect on the slabs is untested.", "warnings": ["Under this face, AlInN₂'s ordered cell has planes with unlike shares of In and Al, where a random alloy's are alike. So its bare levels and the values belong to this ordering and ending, and needn't be the alloy's.", "AlInN₂ is a small ordered cell, which stands for a crystal whose mixed atoms are usually disordered. Its gap and band edges may differ from a random one's by a few tenths of an eV.", "Nothing tests how far the two crystals would react in time, or whether this interface could be grown. Other faces, endings or oxygen contents can give very different values."], "substrate": {"formula": "AlInN2", "space_group": "Pmc2_1", "lattice_lengths_A": [3.288, 5.762, 5.368], "face": "(010)", "cells_in_the_ending": 1, "outer_planes_before_relaxing": "InN, AlN at 1.0 Å, AlN at 2.7 Å", "on_the_relaxed_bare_face": "each element's outermost atom lies at a depth of 0.0 Å for N, 0.1 Å for In and 0.8 Å for Al", "hse06_gap_eV": 2.51, "r2scan_rvv10_gap_without_spin_orbit_coupling_eV": 1.75, "spin_orbit_coupling_included": true, "bare_ionisation_energy_eV": 6.05, "bare_electron_affinity_eV": 3.53}, "film": {"formula": "Nb2O5", "space_group": "C2/c", "lattice_lengths_A": [12.77, 4.868, 5.545], "face": "(100)", "cells_in_the_ending": 1, "outer_planes_before_relaxing": "O₂, Nb₂ at 0.8 Å, O₂ at 1.2 Å, O₂ at 2.5 Å", "on_the_relaxed_bare_face": "each element's outermost atom lies at a depth of 0.0 Å for O and 0.8 Å for Nb", "note": "The lattice lengths are the unstrained crystal's, and the bare levels the strained film's.", "hse06_gap_eV": 4.11, "r2scan_rvv10_gap_without_spin_orbit_coupling_eV": 3.09, "spin_orbit_coupling_included": true, "bare_ionisation_energy_eV": 8.86, "bare_electron_affinity_eV": 4.75}, "fit": "2 cells of Nb₂O₅(100) on 3 of AlInN₂(010), with [001] along [001], in 53.0 Å² and 180 atoms; the film is strained by +1.3% and −3.2% in the plane and +0.7% along its normal", "values": {"valence_offset_eV": -1.4, "conduction_offset_eV": 0.19, "work_of_separation_J_per_m2": 1.27, "shortest_distance_across_A": 2.1, "interface_dipole_eV": 1.41, "alignment": "straddling (type I), with the lower conduction edge in AlInN₂ and the higher valence edge in AlInN₂"}, "standard_errors": {}, "definitions": {"valence_offset_eV": "The film's valence edge less the substrate's.", "conduction_offset_eV": "The film's conduction edge less the substrate's.", "work_of_separation_J_per_m2": "The energy to part the interface into two relaxed slabs, with the film still strained.", "shortest_distance_across_A": "The shortest distance between an atom of the substrate and one of the film.", "interface_dipole_eV": "How far joining raises the film's levels against the substrate's, from where a common vacuum level puts them."}, "search": ["the learned potential PET-MAD, with D3's dispersion, relaxed 32 placings, and has a work of separation of 1.10 J/m² for this one", "AlInN₂ ends, before relaxing and in one cell of its face, in InN, AlN at 1.0 Å, AlN at 2.7 Å", "Nb₂O₅ ends, before relaxing and in one cell of its face, in O₂, Nb₂ at 0.8 Å, O₂ at 1.2 Å, O₂ at 2.5 Å", "AlInN₂'s indices are on its ordered cell's axes, and its (010) is the (10-10) face of its parent wurtzite"], "other_endings": [], "bonding": "shortest distance across 2.10 Å (Nb–N, the film's atom first); contacts within 1.17 times their covalent radii and 0.7 Å of both atoms' shortest: Nb–N 3.8 per nm² at 2.10–2.17 Å, O–In 5.7 per nm² at 2.21–2.38 Å, Nb–In 1.9 per nm² at 3.07 Å", "structure": {"cell_A": [[0.0, 5.368, 0.0], [-9.864, 0.0, 0.0], [0.0, 0.0, 53.76]], "symbols": "In N Al N N Al N In In N Al N N Al N In In N Al N N Al N In In N Al N N Al N In In N Al N N Al N In In N Al N N Al N In In N Al N N Al N In In N Al N N Al N In In N Al N N Al N In In N Al N N Al N In In N Al N N Al N In In N Al N N Al N In O O Nb Nb O O O O O O Nb Nb O O O O Nb Nb O O O O O O Nb Nb O O O O Nb Nb O O O O O O Nb Nb O O O O Nb Nb O O O O O O Nb Nb O O O O Nb Nb O O O O O O Nb Nb O O O O Nb Nb O O O O O O Nb Nb O O", "substrate_atoms": 96, "positions_from_the_learned_potential_A": [[-6.58, 5.17, 6.95], [-6.58, 3.13, 6.79], [-4.93, 2.66, 7.57], [-4.93, 0.78, 7.81], [-4.93, 3.48, 9.34], [-4.93, 5.35, 9.55], [-6.58, 0.51, 10.37], [-6.58, 2.69, 10.43], [-6.58, 5.36, 12.46], [-6.58, 3.18, 12.54], [-4.93, 2.67, 13.41], [-4.93, 0.8, 13.56], [-4.93, 3.48, 15.1], [-4.93, 5.36, 15.26], [-6.58, 0.5, 16.12], [-6.58, 2.68, 16.2], [-6.58, 5.36, 18.23], [-6.58, 3.18, 18.31], [-4.93, 2.67, 19.17], [-4.93, 0.8, 19.32], [-4.93, 3.48, 20.86], [-4.93, 5.36, 21.02], [-6.58, 0.5, 21.88], [-6.58, 2.68, 21.96], [-6.57, 0.0, 23.99], [-6.57, 3.18, 24.06], [-4.89, 2.66, 24.86], [-4.88, 0.79, 25.02], [-4.88, 3.46, 26.55], [-4.93, 5.32, 26.74], [-6.58, 0.45, 27.3], [-6.56, 2.48, 27.38], [-3.29, 5.17, 6.95], [-3.29, 3.13, 6.79], [-1.64, 2.66, 7.57], [-1.65, 0.78, 7.81], [-1.65, 3.48, 9.34], [-1.64, 5.35, 9.55], [-3.29, 0.51, 10.37], [-3.29, 2.69, 10.43], [-3.29, 5.36, 12.46], [-3.29, 3.18, 12.54], [-1.64, 2.67, 13.41], [-1.64, 0.8, 13.56], [-1.64, 3.48, 15.1], [-1.64, 5.36, 15.26], [-3.29, 0.5, 16.12], [-3.29, 2.68, 16.2], [-3.29, 5.36, 18.23], [-3.29, 3.18, 18.31], [-1.64, 2.67, 19.17], [-1.64, 0.8, 19.32], [-1.64, 3.48, 20.86], [-1.64, 5.36, 21.02], [-3.29, 0.5, 21.88], [-3.29, 2.68, 21.96], [-3.24, 5.37, 23.98], [-3.25, 3.19, 24.05], [-1.64, 2.69, 24.97], [-1.66, 0.81, 25.19], [-1.66, 3.53, 26.7], [-1.65, 0.04, 26.94], [-3.38, 0.5, 27.82], [-3.32, 2.66, 27.68], [-0.0, 5.17, 6.95], [-0.0, 3.13, 6.79], [-8.22, 2.66, 7.57], [-8.22, 0.78, 7.81], [-8.22, 3.48, 9.34], [-8.22, 5.35, 9.55], [-0.0, 0.51, 10.37], [-0.0, 2.69, 10.43], [0.0, 5.36, 12.46], [0.0, 3.18, 12.54], [-8.22, 2.67, 13.41], [-8.22, 0.8, 13.56], [-8.22, 3.48, 15.1], [-8.22, 5.36, 15.26], [0.0, 0.5, 16.12], [0.0, 2.68, 16.2], [0.0, 5.36, 18.23], [0.0, 3.18, 18.31], [-8.22, 2.67, 19.17], [-8.22, 0.8, 19.32], [-8.22, 3.48, 20.86], [-8.22, 5.36, 21.02], [0.0, 0.5, 21.88], [0.0, 2.68, 21.96], [-0.06, 0.01, 23.98], [-0.04, 3.2, 24.06], [-8.26, 2.67, 24.87], [-8.27, 0.8, 24.98], [-8.25, 3.48, 26.58], [-8.21, 5.36, 26.69], [-9.74, 0.59, 27.69], [-9.84, 2.79, 27.76], [-0.81, 1.28, 46.97], [-5.39, 3.97, 46.97], [-1.76, 5.18, 46.17], [-4.46, 2.5, 46.17], [-2.92, 3.62, 46.25], [-3.29, 0.93, 46.25], [-5.01, 2.59, 44.37], [-1.2, 5.28, 44.37], [-3.43, 4.54, 43.03], [-2.78, 1.85, 43.03], [-4.37, 3.06, 42.63], [-1.83, 0.38, 42.63], [-5.2, 1.22, 41.83], [-1.01, 3.9, 41.83], [-3.48, 2.91, 40.72], [-2.73, 0.22, 40.72], [-4.3, 1.08, 39.91], [-1.91, 3.77, 39.9], [-5.24, 4.96, 39.53], [-0.97, 2.27, 39.52], [-2.56, 4.21, 38.17], [-3.65, 1.53, 38.17], [-0.96, 0.77, 36.82], [-5.25, 3.46, 36.81], [-1.91, 4.65, 36.43], [-4.3, 1.97, 36.43], [-2.73, 2.82, 35.62], [-3.48, 0.14, 35.62], [-1.01, 4.53, 34.5], [-5.18, 1.82, 34.48], [-1.84, 2.65, 33.84], [-4.38, 5.37, 33.56], [-2.76, 1.19, 33.31], [-3.39, 3.89, 33.19], [-4.87, 0.56, 31.82], [-0.98, 3.11, 32.19], [-3.26, 2.58, 29.89], [-2.67, 5.18, 30.6], [-4.26, 0.61, 29.91], [-1.77, 3.5, 30.58], [-5.26, 4.47, 29.54], [-0.92, 1.82, 29.79], [-5.75, 1.28, 46.97], [-0.46, 3.97, 46.97], [-6.69, 5.18, 46.17], [-9.39, 2.5, 46.17], [-7.85, 3.62, 46.25], [-8.22, 0.93, 46.25], [-0.08, 2.59, 44.37], [-6.13, 5.28, 44.37], [-8.36, 4.54, 43.03], [-7.72, 1.85, 43.03], [-9.31, 3.06, 42.63], [-6.76, 0.38, 42.63], [-0.27, 1.22, 41.83], [-5.95, 3.9, 41.83], [-8.41, 2.91, 40.72], [-7.66, 0.22, 40.72], [-9.23, 1.08, 39.91], [-6.84, 3.77, 39.9], [-0.31, 4.96, 39.53], [-5.9, 2.27, 39.52], [-7.5, 4.21, 38.17], [-8.58, 1.53, 38.17], [-5.89, 0.77, 36.82], [-0.31, 3.46, 36.81], [-6.84, 4.65, 36.43], [-9.23, 1.97, 36.43], [-7.66, 2.82, 35.62], [-8.41, 0.14, 35.62], [-5.92, 4.53, 34.48], [-0.24, 1.79, 34.5], [-6.8, 2.66, 33.81], [-9.35, 5.36, 33.54], [-7.73, 1.21, 33.28], [-8.33, 3.9, 33.3], [-9.82, 0.34, 31.76], [-6.1, 3.19, 32.05], [-8.17, 2.22, 29.76], [-7.76, 4.88, 30.17], [-9.36, 0.62, 29.8], [-6.7, 3.36, 30.35], [-0.43, 4.19, 29.43], [-5.64, 1.96, 29.44]], "relaxed_positions_A": [[-6.58, 5.17, 6.95], [-6.58, 3.13, 6.79], [-4.93, 2.66, 7.57], [-4.93, 0.78, 7.81], [-4.93, 3.48, 9.34], [-4.93, 5.35, 9.55], [-6.58, 0.51, 10.37], [-6.58, 2.69, 10.43], [-6.58, 5.36, 12.46], [-6.58, 3.18, 12.54], [-4.93, 2.67, 13.41], [-4.93, 0.8, 13.56], [-4.93, 3.48, 15.1], [-4.93, 5.36, 15.26], [-6.58, 0.5, 16.12], [-6.58, 2.68, 16.2], [-6.58, 5.36, 18.23], [-6.58, 3.18, 18.31], [-4.93, 2.67, 19.17], [-4.93, 0.8, 19.32], [-4.93, 3.48, 20.86], [-4.93, 5.36, 21.02], [-6.58, 0.5, 21.88], [-6.58, 2.68, 21.96], [-6.56, -0.0, 23.99], [-6.57, 3.18, 24.06], [-4.9, 2.65, 24.89], [-4.89, 0.78, 25.06], [-4.91, 3.44, 26.59], [-4.97, 5.31, 26.78], [-6.61, 0.4, 27.41], [-6.6, 2.44, 27.45], [-3.29, 5.17, 6.95], [-3.29, 3.13, 6.79], [-1.64, 2.66, 7.57], [-1.65, 0.78, 7.81], [-1.65, 3.48, 9.34], [-1.64, 5.35, 9.55], [-3.29, 0.51, 10.37], [-3.29, 2.69, 10.43], [-3.29, 5.36, 12.46], [-3.29, 3.18, 12.54], [-1.64, 2.67, 13.41], [-1.64, 0.8, 13.56], [-1.64, 3.48, 15.1], [-1.64, 5.36, 15.26], [-3.29, 0.5, 16.12], [-3.29, 2.68, 16.2], [-3.29, 5.36, 18.23], [-3.29, 3.18, 18.31], [-1.64, 2.67, 19.17], [-1.64, 0.8, 19.32], [-1.64, 3.48, 20.86], [-1.64, 5.36, 21.02], [-3.29, 0.5, 21.88], [-3.29, 2.68, 21.96], [-3.25, 5.37, 24.0], [-3.26, 3.19, 24.07], [-1.65, 2.69, 24.98], [-1.65, 0.82, 25.21], [-1.66, 3.53, 26.72], [-1.64, 0.06, 26.95], [-3.36, 0.51, 27.85], [-3.34, 2.71, 27.74], [-0.0, 5.17, 6.95], [-0.0, 3.13, 6.79], [-8.22, 2.66, 7.57], [-8.22, 0.78, 7.81], [-8.22, 3.48, 9.34], [-8.22, 5.35, 9.55], [-0.0, 0.51, 10.37], [-0.0, 2.69, 10.43], [0.0, 5.36, 12.46], [0.0, 3.18, 12.54], [-8.22, 2.67, 13.41], [-8.22, 0.8, 13.56], [-8.22, 3.48, 15.1], [-8.22, 5.36, 15.26], [0.0, 0.5, 16.12], [0.0, 2.68, 16.2], [0.0, 5.36, 18.23], [0.0, 3.18, 18.31], [-8.22, 2.67, 19.17], [-8.22, 0.8, 19.32], [-8.22, 3.48, 20.86], [-8.22, 5.36, 21.02], [0.0, 0.5, 21.88], [0.0, 2.68, 21.96], [-0.06, 0.01, 23.99], [-0.05, 3.2, 24.06], [-8.25, 2.66, 24.86], [-8.26, 0.79, 24.97], [-8.24, 3.47, 26.55], [-8.18, 5.34, 26.67], [-9.71, 0.6, 27.69], [-9.82, 2.8, 27.74], [-0.68, 1.2, 46.98], [-5.26, 3.88, 46.97], [-1.63, 5.1, 46.18], [-4.33, 2.41, 46.18], [-2.79, 3.53, 46.25], [-3.16, 0.85, 46.25], [-4.88, 2.51, 44.38], [-1.07, 5.19, 44.38], [-3.3, 4.45, 43.04], [-2.65, 1.77, 43.03], [-4.24, 2.98, 42.64], [-1.7, 0.29, 42.64], [-5.07, 1.13, 41.83], [-0.88, 3.82, 41.84], [-3.35, 2.83, 40.72], [-2.6, 0.14, 40.72], [-4.17, 1.0, 39.91], [-1.78, 3.68, 39.91], [-5.11, 4.87, 39.53], [-0.84, 2.19, 39.53], [-2.43, 4.12, 38.17], [-3.52, 1.44, 38.18], [-0.83, 0.69, 36.82], [-5.11, 3.37, 36.82], [-1.78, 4.57, 36.44], [-4.17, 1.88, 36.44], [-2.6, 2.74, 35.62], [-3.35, 0.05, 35.63], [-0.88, 4.46, 34.52], [-5.05, 1.74, 34.5], [-1.71, 2.59, 33.84], [-4.26, 5.3, 33.57], [-2.63, 1.12, 33.32], [-3.24, 3.82, 33.2], [-4.75, 0.46, 31.85], [-0.81, 3.1, 32.23], [-3.06, 2.56, 29.93], [-2.52, 5.18, 30.6], [-4.11, 0.63, 29.89], [-1.59, 3.53, 30.62], [-5.12, 4.45, 29.52], [-0.69, 1.84, 29.88], [-5.61, 1.2, 46.98], [-0.33, 3.88, 46.97], [-6.56, 5.1, 46.18], [-9.26, 2.41, 46.18], [-7.72, 3.53, 46.25], [-8.09, 0.85, 46.25], [0.05, 2.51, 44.38], [-6.0, 5.19, 44.38], [-8.23, 4.45, 43.04], [-7.59, 1.77, 43.03], [-9.18, 2.98, 42.64], [-6.63, 0.29, 42.64], [-0.13, 1.13, 41.83], [-5.81, 3.82, 41.84], [-8.28, 2.83, 40.72], [-7.53, 0.14, 40.72], [-9.1, 1.0, 39.91], [-6.71, 3.68, 39.91], [-0.18, 4.87, 39.53], [-5.77, 2.19, 39.53], [-7.37, 4.12, 38.17], [-8.45, 1.44, 38.18], [-5.76, 0.69, 36.82], [-0.18, 3.37, 36.82], [-6.71, 4.57, 36.44], [-9.1, 1.88, 36.44], [-7.53, 2.74, 35.62], [-8.28, 0.05, 35.63], [-5.79, 4.44, 34.49], [-0.11, 1.71, 34.51], [-6.67, 2.59, 33.8], [-9.24, 5.3, 33.52], [-7.62, 1.14, 33.29], [-8.18, 3.83, 33.3], [-9.71, 0.27, 31.77], [-5.95, 3.09, 32.05], [-7.97, 2.31, 29.57], [-7.61, 4.95, 30.36], [-9.18, 0.63, 29.72], [-6.55, 3.43, 30.35], [-0.27, 4.21, 29.44], [-5.46, 1.94, 29.48]], "largest_force_eV_per_A": 0.076}, "run_times": ["structure search with the learned potential PET-MAD and D3 (180 atoms): 322 s on 16 vCPUs (AMD EPYC).", "r²SCAN+rVV10 potentials and edges of a bulk crystal in our DFT code, 2 runs (8 to 14 atoms): 5 to 8 s each on 16 vCPUs (AMD EPYC, Intel Xeon).", "HSE06 band edges of a bulk crystal in our DFT code, 2 runs (8 to 14 atoms): 9 to 19 s each on 16 vCPUs (AMD EPYC, Intel Xeon).", "r²SCAN+rVV10 relaxation of a slab in our DFT code, 3 runs (84 to 180 atoms): 70 to 1,561 s each on 16 vCPUs (AMD EPYC, Intel Xeon).", "r²SCAN+rVV10 single point of a slab in our DFT code, 3 runs (84 to 180 atoms): 23 to 138 s each on 16 vCPUs (AMD EPYC, Intel Xeon)."]}